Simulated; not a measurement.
{"formula": "Au3GeP7", "space_group": "P2_1/m", "property": "plasma frequency and Fermi velocity", "method": {"name": "r²SCAN", "program": "The DFT code and BoltzTraP2 26.3.1", "known_error": "In our tests on 28 metals, its plasma frequencies missed the measured ones by 13% in the median and were mostly too high, most of all in the magnets Fe and FeSn, at 1.7 and 2.6 times the measured."}, "notes": ["BoltzTraP2 interpolated the bands from 424 irreducible k-points. The sums over the Fermi surface are at 300 K, without spin–orbit coupling. The plasma frequency is Drude's, unscreened. All electrons are taken to have one mean free path λ, which isn't calculated. Correlations that make electrons heavier are left out."], "caution": "Some of these results are doubtful; see the notes after them.", "values": {"plasma_frequency_eV": 1.14, "rms_fermi_velocity_1e5_m_per_s": 3.48, "resistivity_times_mean_free_path_1e-16_ohm_m2": 143, "lowest_plasma_frequency_eV": 0.77, "highest_plasma_frequency_eV": 1.33, "resistivity_times_mean_free_path_along_best_axis_1e-16_ohm_m2": 98.5, "resistivity_times_mean_free_path_along_worst_axis_1e-16_ohm_m2": 232}, "structure": {"cell": {"a": 6.237, "b": 10.892, "c": 6.345, "beta": 108.16}, "sites": [["Au", "2e", 0.0674, 0.25, 0.3053], ["Au", "4f", 0.3122, 0.6064, 0.6904], ["Ge", "2e", 0.6956, 0.25, 0.9557], ["P", "2e", 0.2861, 0.25, 0.7163], ["P", "4f", 0.1686, 0.0794, 0.831], ["P", "4f", 0.2014, 0.5962, 0.2854], ["P", "4f", 0.283, 0.0884, 0.1944]], "relaxed_in": "r²SCAN", "starting_structure": "a guess, made by putting other elements into another crystal's structure, and relaxing or resizing it with learned potentials"}, "ground_state": {"method": "r²SCAN", "program": "dft", "energy_above_hull_meV_per_atom": 23, "magnetic_order": "none"}, "notes_on_the_results": {"notes": ["The plasma frequency is 1.33 eV along b, 1.24 at 7° from the normal to the ab plane and 0.77 at 7° from a, with a root mean square of 1.14. On their own k-mesh, these sums have 0.076 states per eV and atom at the Fermi level.", "The resistivity times λ is 98.5 × 10⁻¹⁶ Ω m² along b, 154 at 9° from the normal to the ab plane and 232 at 9° from a, with a harmonic mean of 143.", "In this method it has few carriers, whose number rests on a slight overlap of the bands, so these figures are only rough."]}, "run_times": {"this_property": ["r²SCAN single point with band energies, 5 runs (22 atoms, 126 k-points): from 21 s (bands at 72 k-points) to 50 s (bands at 424 k-points) on 16 vCPUs (AMD EPYC), summing to 3.2 min.", "BoltzTraP2, band interpolation and Boltzmann transport, 3 runs (22 atoms, 4 bands): from 2 s (72 irreducible k-points) to 4 s (424 irreducible k-points) on 4 vCPUs (Intel Xeon), summing to 8 s.", "Together these used 52 vCPU-minutes."]}}